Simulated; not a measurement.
{"formula": "Tl3CmS3", "space_group": "P2_1/m", "property": "effective masses", "method": {"name": "r²SCAN+rVV10 without spin–orbit coupling or phonons, as the bare bands' conductivity masses, averaged over each edge's carriers at 300 K", "program": "The DFT code and BoltzTraP2 26.3.1", "known_error": "We have no test on magnets or on f bands, whose masses depend strongly on the functional."}, "notes": ["A carrier's mass is the harmonic mean over directions.", "The distance to the next band is the least at one k-point, among the states within 0.1 eV of the edge.", "The masses are averaged over magnetic domains.", "The moments are held in their order, which a real crystal may have lost at 300 K. Another order, even of nearly the same energy, can halve or double a heavy mass.", "Values are capped at 50 mₑ. A heavier mass is only rough, and the interpolation's noise can make it far too light.", "In reality an actinide's 5f bands are much changed by spin–orbit coupling and by correlation, which are left out, so the figures for any edge that is made of them are only a rough guide.", "The remaining notes are on the crystal's structure and ground state.", "Nearly all the compounds of Cm from which the hull is built are copies of like elements' compounds, so a missing competing phase is likelier than usual.", "A non-collinear magnetic order, of which none was calculated, may be lower.", "The gap in r²SCAN+rVV10 is typically 20 to 30% too narrow, by our tests.", "With spin–orbit coupling a gap in r²SCAN+rVV10 is usually too narrow, so it needn't be nearer the real one than the gap without.", "r²SCAN+rVV10 can choose the wrong magnetic order, or give one to a crystal that really has none."], "caution": "The crystal's structure or ground state is in some doubt; see the notes after the results.", "values": {"electron_mass_mₑ": 0.33, "electron_masses_by_direction_mₑ": {"along b": 0.25, "at 14° from the normal to the ab plane": 0.29, "at 14° from a": 0.58}, "electron_density_of_states_mass_mₑ": 0.56, "effective_density_of_conduction_states_at_300_K_per_cm3": 1e+19, "distance_to_the_next_conduction_band_of_its_spin_eV": 0.0, "hole_mass_mₑ": 0.56, "hole_masses_by_direction_mₑ": {"along a": 0.32, "along b": 0.45, "normal to the ab plane": "over 50"}, "hole_density_of_states_mass_mₑ": 1.1, "effective_density_of_valence_states_at_300_K_per_cm3": 3.1e+19, "distance_to_the_next_valence_band_of_its_spin_eV": 0.14}, "structure": {"cell": {"a": 8.581, "b": 4.082, "c": 11.753, "beta": 96.96}, "sites": [["Tl", "2e", 0.1058, 0.25, 0.3524], ["Tl", "2e", 0.1785, 0.25, 0.8552], ["Tl", "2e", 0.665, 0.25, 0.8834], ["Cm", "2e", 0.6124, 0.25, 0.3825], ["S", "2e", 0.1665, 0.25, 0.6033], ["S", "2e", 0.5794, 0.25, 0.146], ["S", "2e", 0.6119, 0.25, 0.6202]], "relaxed_in": "r²SCAN+rVV10", "starting_structure": "a guess, made by putting other elements into another crystal's structure, with its cell estimated from like compounds, by learned potentials and a fit to DFT's volumes"}, "ground_state": {"method": "r²SCAN+rVV10", "program": "dft", "energy_above_hull_meV_per_atom": 0, "magnetic_order": "antiferromagnetic"}, "notes_on_the_results": {"notes": ["Holes: 0.32 mₑ along a, 0.45 along b and 410 normal to the ab plane, with a harmonic mean of 0.56. Their density-of-states mass, with all bands and valleys, is 1.14 mₑ. At the edge's own wavevector, the next band of its spin lies 0.20 eV lower. Among the states within 0.1 eV of the edge, that vertical distance falls to about 0.14 eV.", "The magnetic cell is twice as large as the crystal's primitive cell. That folds the bands, so the next band can be the same one, brought from another wavevector.", "The remaining notes are on the crystal's structure and ground state.", "The ground state's band edges weren't searched for again with spin–orbit coupling, so its gap with that may be too wide."]}, "run_times": {"this_property": ["r²SCAN+rVV10 single point with band energies, 7 runs (28 atoms, 60 k-points, spin-polarised): from 3.5 min (bands at 2 k-points) to 13 min (bands at 276 k-points) on 16 vCPUs (Intel Xeon), summing to 65 min.", "BoltzTraP2, band interpolation and Boltzmann transport (28 atoms, 12 bands, 790 irreducible k-points): 19 s on 4 vCPUs (AMD EPYC).", "Together these used 17 vCPU-hours."]}}